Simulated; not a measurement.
{"series": "Adsorption of compounds of In on hydroxylated wurtzite ZnO(10-10), with 3.0 terminal OH, 3.0 bridging OH and 3.0 H₂O per nm²", "what_changes": "the ligands", "about": "These values are gathered from the members' own records, and the series may have further members that aren't given here. A pair of members is compared in the methods that have both. The methods disagree on it if two put it in opposite orders, each by more than any stated margin, and it's otherwise too close to tell if one is within that margin. Signs are counted likewise. A percentage is null where the mean size is within the margin. Agreement between methods doesn't show that they're right.", "quantities": [{"quantity": "adsorption energy, in eV", "methods_and_checks": ["Plane-wave PAW DFT, with one adsorbate in a periodic slab's cell. A learned potential proposed the poses, r²SCAN+rVV10 relaxed the best, and the other functionals took its lowest structure, which they relaxed again on metals and left as it was elsewhere, so another form may be lower in them. Each value is for the lowest structure found in which the adsorbate stays whole, counted from the clean slab and the free adsorbate, and is negative for binding. A member that reacted in every start, or in effect in its lowest structure, is missing. Reactions weren't searched for and no barrier was calculated, so a member with no remark on a lower product may be only metastable too. Members can also differ in their cell, as each one's coverage shows, and unlike surfaces in their slab's thickness and in how fully they're ended."], "members": [{"member": "InCl3", "note": "0.7 per nm²; In bonded to the surface's O at 2.13 Å, hydrogen-bonded, with 2 O–H bonds of the slab opened; counted from the monomer, though its vapour can be largely dimers; its class is unchecked against measurements", "r²SCAN+rVV10": -2.42, "rev-vdW-DF2": -1.76, "RPBE-D3": -1.69, "HSE06-D3": -2.26, "ωB97M-V": -2.38}, {"member": "InCp", "note": "0.7 per nm²; no bond to the surface; its class is unchecked against measurements", "r²SCAN+rVV10": -0.55, "rev-vdW-DF2": -0.43, "RPBE-D3": -0.47, "HSE06-D3": -0.54, "ωB97M-V": -0.55}, {"member": "InMe3", "note": "0.7 per nm²; In bonded to the surface's O at 2.26 Å, with 1 O–H bond of the slab opened; its class is unchecked against measurements", "r²SCAN+rVV10": -1.07, "rev-vdW-DF2": -0.81, "RPBE-D3": -0.92, "HSE06-D3": -1.04, "ωB97M-V": -1.02}, {"member": "InEt3", "note": "0.7 per nm²; In bonded to the surface's O at 2.29 Å; its class is unchecked against measurements", "r²SCAN+rVV10": -1.29, "rev-vdW-DF2": -0.93, "RPBE-D3": -1.08, "HSE06-D3": -1.2, "ωB97M-V": -1.28}, {"member": "InMe2(dmp)", "note": "0.7 per nm²; In partly bonded to the surface's O at 2.55 Å; its class is unchecked against measurements", "r²SCAN+rVV10": -0.86, "rev-vdW-DF2": -0.64, "RPBE-D3": -0.77, "HSE06-D3": -0.85, "ωB97M-V": -0.83}, {"member": "In(NMe2)3", "note": "0.7 per nm²; In bonded to the surface's O at 2.15 Å, hydrogen-bonded, with 1 O–H bond of the slab opened; counted from the monomer, though its vapour can be largely dimers; the search also met a lower product of a reaction, at -2.71 eV in r²SCAN+rVV10; its class is unchecked against measurements", "r²SCAN+rVV10": -1.84, "rev-vdW-DF2": -1.55, "RPBE-D3": -1.66, "HSE06-D3": -1.82, "ωB97M-V": -1.74}], "agreement": {"margin": 0.05, "all methods": {"on_each_member's_sign": {"agree": 6, "disagree": 0}, "on_each_pair's_order": {"agree": 14, "disagree": 0, "too_close_to_tell": 1}}, "rev-vdW-DF2 against r²SCAN+rVV10": {"on_each_member's_sign": {"agree": 6, "disagree": 0}, "on_each_pair's_order": {"agree": 15, "disagree": 0}, "mean_difference": 0.318, "mean_absolute_difference_as_percent_of_the_mean_size": 23.8, "mean_absolute_difference_in_changes_between_members_as_percent_of_their_mean_size": 25.2}, "RPBE-D3 against r²SCAN+rVV10": {"on_each_member's_sign": {"agree": 6, "disagree": 0}, "on_each_pair's_order": {"agree": 14, "disagree": 0, "too_close_to_tell": 1}, "mean_difference": 0.24, "mean_absolute_difference_as_percent_of_the_mean_size": 17.9, "mean_absolute_difference_in_changes_between_members_as_percent_of_their_mean_size": 29.1}, "HSE06-D3 against r²SCAN+rVV10": {"on_each_member's_sign": {"agree": 6, "disagree": 0}, "on_each_pair's_order": {"agree": 15, "disagree": 0}, "mean_difference": 0.0533, "mean_absolute_difference_as_percent_of_the_mean_size": 4.0, "mean_absolute_difference_in_changes_between_members_as_percent_of_their_mean_size": 8.0}, "ωB97M-V against r²SCAN+rVV10": {"on_each_member's_sign": {"agree": 6, "disagree": 0}, "on_each_pair's_order": {"agree": 15, "disagree": 0}, "mean_difference": 0.0383, "mean_absolute_difference_as_percent_of_the_mean_size": 2.9, "mean_absolute_difference_in_changes_between_members_as_percent_of_their_mean_size": 5.0}}}]}